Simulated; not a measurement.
{"material": "Ia-3 In₂O₃(100) on P4₂/mnm Bi₂MgO₆(100)", "family": "junctions of semiconductors and insulators", "design": {"substrate": "Bi2MgO6", "film": "In2O3", "fit": 1}, "method": "One abrupt interface between two stoichiometric slabs in vacuum, at 0 K, with the film strained to the substrate. Indices are on the axes of each space group's standard setting. Each crystal was relaxed beforehand in r²SCAN+rVV10 in VASP. The learned potential PET-MAD ranked its faces and endings, and with D3 chose the arrangement, and but for magnetic metals and some other magnets set the film's thinning and inner displacements and each slab's far face, which DFT holds as they are. r²SCAN+rVV10 in our DFT code (PAW, 480 eV, dipole correction) relaxed up to 6 Å on each side of the interface, and the same atoms of each slab alone, for up to three pairs of endings. The values are those of the pair with the highest work of separation less the cost of its two cuts, which is the potential's less what the bare slabs gain in DFT. Band edges are those of the unstrained bulk crystals in HSE06, plus any spin–orbit shift from r²SCAN in VASP, lined up by the atoms' potentials in each slab's middle, and followed to the interface along any field there.", "check_against_measurements": {"summary": "The valence offsets were compared with published measurements on 103 pairs, whatever face was measured, and the conduction offsets on 40, many of them derived from measured gaps. They were 0.91 and 0.93 eV off (root mean square). Half of the valence offsets were within 0.38 eV, but 19 missed by over 1 eV, and the worst by 3.9 eV. Sorted afterwards, those with a face that is said to be made neutral by a partly filled plane, or with a warning of a field, did no better than predicting no change, and those with a gap of over 6 eV were about 1.2 eV off. The work and the dipole are unchecked. About a fifth of the library was added after this comparison: most of its magnets, ordered alloys and semimetals, every crystal of over 24 atoms, and those with Pr, Nd or a noble gas.", "properties": {"valence offset": {"bar": "missed, with a mean error in a change of 0.92 eV, against a bar of 0.35 and 1.76 for predicting no change", "least_change_taken_as_resolved": "0.95 eV"}, "conduction offset": {"bar": "missed, with a mean error in a change of 0.70 eV, against a bar of 0.35 and 1.42 for predicting no change", "least_change_taken_as_resolved": "0.95 eV"}}}, "warnings": ["Spin–orbit coupling may close or invert Bi₂MgO₆'s gap, which these edges don't allow for, so they may be out by a few tenths of an eV.", "Only those faces of In₂O₃ that have small cells were tried, so it may have one of lower energy.", "Nothing tests how far the two crystals would react in time, or whether this interface could be grown. Other faces, endings or oxygen contents can give very different values."], "caution": "Some of these results are doubtful; see the notes after them.", "substrate": {"formula": "Bi2MgO6", "space_group": "P4_2/mnm", "lattice_lengths_A": [4.826, 4.826, 9.764], "face": "(100)", "cells_in_the_ending": 1, "outer_planes_before_relaxing": "O₃, Bi₂Mg at 1.0 Å, O₃ at 1.9 Å, O₃ at 2.4 Å", "on_the_relaxed_bare_face": "each element's outermost atom lies at a depth of 0.0 Å for O, 1.1 Å for Mg and 1.1 Å for Bi", "hse06_gap_eV": 1.07, "r2scan_rvv10_gap_without_spin_orbit_coupling_eV": 0.1, "spin_orbit_coupling_included": true, "bare_ionisation_energy_eV": 8.96, "bare_electron_affinity_eV": 7.89}, "film": {"formula": "In2O3", "space_group": "Ia-3", "lattice_lengths_A": [10.15, 10.15, 10.15], "face": "(100)", "cells_in_the_ending": 1, "outer_planes_before_relaxing": "O₂, In₂ at 1.2 Å, In₂ at 1.5 Å, O₆ at 2.3 Å (the cut goes through a plane of O₈, and leaves it partly filled, with O₂)", "on_the_relaxed_bare_face": "each element's outermost atom lies at a depth of 0.0 Å for O and 1.2 Å for In", "note": "The lattice lengths are the unstrained crystal's, and the bare levels the strained film's.", "hse06_gap_eV": 2.6, "r2scan_rvv10_gap_without_spin_orbit_coupling_eV": 1.61, "spin_orbit_coupling_included": true, "bare_ionisation_energy_eV": 8.42, "bare_electron_affinity_eV": 5.82}, "fit": "1 cell of In₂O₃(100) on 2 of Bi₂MgO₆(100), with [010] along [010], in 94.2 Å² and 340 atoms; the film is strained by −3.8% and −4.9% in the plane and +4.3% along its normal", "values": {"valence_offset_eV": -0.01, "conduction_offset_eV": 1.52, "work_of_separation_J_per_m2": 1.35, "shortest_distance_across_A": 2.01, "interface_dipole_eV": -0.55, "alignment": "between types I and II, as the two valence edges are nearly level"}, "standard_errors": {}, "definitions": {"valence_offset_eV": "The film's valence edge less the substrate's.", "conduction_offset_eV": "The film's conduction edge less the substrate's.", "work_of_separation_J_per_m2": "The energy to part the interface into two relaxed slabs, with the film still strained.", "shortest_distance_across_A": "The shortest distance between an atom of the substrate and one of the film.", "interface_dipole_eV": "How far joining raises the film's levels against the substrate's, from where a common vacuum level puts them."}, "search": ["the learned potential PET-MAD, with D3's dispersion, relaxed 72 placings of 4 pairs of endings, and has a work of separation of 1.39 J/m² for this one", "Bi₂MgO₆ ends, before relaxing and in one cell of its face, in O₃, Bi₂Mg at 1.0 Å, O₃ at 1.9 Å, O₃ at 2.4 Å", "In₂O₃ ends, before relaxing and in one cell of its face, in O₂, In₂ at 1.2 Å, In₂ at 1.5 Å, O₆ at 2.3 Å (the cut goes through a plane of O₈, and leaves it partly filled, with O₂)"], "other_endings": ["in the same DFT with Bi₂MgO₆ ending in O, O₂ at 0.5 Å, Bi₂Mg at 1.5 Å, O₃ at 2.4 Å (the cut goes through a plane of O₃, and leaves it partly filled, with O), which ranks 0.07 J/m² behind: valence offset +0.12 eV, conduction offset +1.66 eV, dipole +0.65 eV and work of separation 1.21 J/m², with a bare ionisation energy of 7.90 eV for Bi₂MgO₆ and O–Bi nearest across (its joined cell's furthest atom, of O, moved 0.78 Å; less sure, for a field in a slab and a rearranged bare slab)"], "bonding": "shortest distance across 2.01 Å (O–Bi, the film's atom first); contacts within 1.17 times their covalent radii and 0.7 Å of both atoms' shortest: O–Bi 2.1 per nm² at 2.01–2.09 Å, In–O 4.2 per nm² at 2.04–2.24 Å", "structure": {"cell_A": [[9.652, 0.0, 0.0], [0.0, 9.764, 0.0], [0.0, 0.0, 61.44]], "symbols": "O O O Bi Bi Mg O O O O O O Bi Bi Mg O O O O O O Bi Bi Mg O O O O O O Bi Bi Mg O O O O O O Bi Bi Mg O O O O O O Bi Bi Mg O O O O O O Bi Bi Mg O O O O O O Bi Bi Mg O O O O O O Bi Bi Mg O O O O O O Bi Bi Mg O O O O O O Bi Bi Mg O O O O O O Bi Bi Mg O O O O O O Bi Bi Mg O O O O O O Bi Bi Mg O O O O O O Bi Bi Mg O O O O O O Bi Bi Mg O O O O O O Bi Bi Mg O O O O O O Bi Bi Mg O O O O O O Bi Bi Mg O O O O O O Bi Bi Mg O O O O O In In In In O O O O O O O O O O In In In In In In In In O O O O O O O O O O O O In In In In In In In In O O O O O O O O O O O O In In In In In In In In O O O O O O O O O O O O In In In In In In In In O O O O O O O O O O O O In In In In In In In In O O O O O O O O O O O O In In In In In In In In O O O O O O O O O O O O In In In In In In In In O O O O O O O O O O In In In In O O", "substrate_atoms": 180, "positions_from_the_learned_potential_A": [[3.23, 0.0, 6.83], [3.11, 6.55, 6.86], [3.1, 3.22, 6.86], [2.49, 1.66, 7.91], [2.49, 8.11, 7.91], [2.48, 4.88, 7.9], [1.35, 3.26, 8.77], [1.35, 6.51, 8.76], [1.33, 9.76, 8.69], [3.82, 4.88, 9.41], [3.85, 8.18, 9.46], [3.85, 1.59, 9.45], [9.65, 6.51, 10.35], [9.65, 3.25, 10.35], [0.0, 0.0, 10.35], [0.95, 1.61, 11.24], [0.95, 8.16, 11.24], [0.96, 4.88, 11.28], [3.37, 9.76, 11.82], [3.35, 6.5, 11.83], [3.35, 3.26, 11.83], [2.41, 1.63, 12.76], [2.41, 8.14, 12.76], [2.41, 4.88, 12.76], [1.49, 3.27, 13.68], [1.49, 6.49, 13.68], [1.46, 0.0, 13.71], [3.87, 4.88, 14.22], [3.9, 8.15, 14.24], [3.9, 1.61, 14.24], [0.0, 6.51, 15.17], [0.0, 3.25, 15.17], [0.0, 0.0, 15.17], [0.93, 1.61, 16.1], [0.93, 8.15, 16.1], [0.95, 4.88, 16.13], [3.37, 0.0, 16.63], [3.34, 6.49, 16.66], [3.34, 3.27, 16.66], [2.41, 1.63, 17.58], [2.41, 8.14, 17.58], [2.41, 4.88, 17.58], [1.49, 3.27, 18.51], [1.49, 6.49, 18.51], [1.46, 0.0, 18.54], [3.87, 4.88, 19.04], [3.9, 8.15, 19.07], [3.9, 1.61, 19.07], [0.0, 6.51, 20.0], [0.0, 3.25, 20.0], [0.0, 0.0, 20.0], [0.93, 1.61, 20.92], [0.93, 8.15, 20.92], [0.95, 4.88, 20.95], [3.37, 0.0, 21.46], [3.34, 6.49, 21.48], [3.34, 3.27, 21.48], [2.41, 1.63, 22.41], [2.41, 8.14, 22.41], [2.41, 4.88, 22.41], [1.49, 3.27, 23.34], [1.49, 6.49, 23.34], [1.46, 0.0, 23.36], [3.87, 4.88, 23.87], [3.9, 8.15, 23.9], [3.9, 1.61, 23.9], [0.0, 6.51, 24.82], [0.0, 3.25, 24.82], [0.0, 0.0, 24.82], [0.92, 1.61, 25.76], [0.89, 8.16, 25.77], [0.93, 4.89, 25.79], [3.35, 9.76, 26.26], [3.37, 6.5, 26.34], [3.32, 3.28, 26.29], [2.41, 1.64, 27.21], [2.4, 8.15, 27.18], [2.41, 4.87, 27.22], [1.47, 3.28, 28.16], [1.51, 6.51, 28.12], [1.48, 9.76, 28.2], [3.81, 4.8, 28.78], [3.78, 8.08, 28.77], [3.89, 1.52, 28.64], [0.15, 6.61, 29.65], [9.64, 3.31, 29.64], [0.14, 0.06, 29.71], [0.78, 1.76, 30.85], [0.72, 8.17, 30.78], [0.92, 4.97, 30.66], [8.05, 0.0, 6.83], [7.93, 6.55, 6.86], [7.93, 3.22, 6.86], [7.32, 1.66, 7.91], [7.32, 8.11, 7.91], [7.31, 4.88, 7.9], [6.17, 3.26, 8.77], [6.17, 6.51, 8.76], [6.15, 9.76, 8.69], [8.65, 4.88, 9.41], [8.68, 8.18, 9.46], [8.68, 1.59, 9.45], [4.82, 6.51, 10.35], [4.82, 3.25, 10.35], [4.83, 0.0, 10.35], [5.78, 1.61, 11.24], [5.78, 8.16, 11.24], [5.78, 4.88, 11.28], [8.2, 9.76, 11.82], [8.17, 6.5, 11.83], [8.17, 3.26, 11.83], [7.24, 1.63, 12.76], [7.24, 8.14, 12.76], [7.24, 4.88, 12.76], [6.31, 3.27, 13.68], [6.31, 6.49, 13.68], [6.28, 0.0, 13.71], [8.7, 4.88, 14.22], [8.73, 8.15, 14.24], [8.73, 1.61, 14.24], [4.83, 6.51, 15.17], [4.83, 3.25, 15.17], [4.83, 0.0, 15.17], [5.75, 1.61, 16.1], [5.75, 8.15, 16.1], [5.78, 4.88, 16.13], [8.19, 0.0, 16.63], [8.17, 6.49, 16.66], [8.17, 3.27, 16.66], [7.24, 1.63, 17.58], [7.24, 8.14, 17.58], [7.24, 4.88, 17.58], [6.31, 3.27, 18.51], [6.31, 6.49, 18.51], [6.28, 0.0, 18.54], [8.7, 4.88, 19.04], [8.73, 8.15, 19.07], [8.73, 1.61, 19.07], [4.83, 6.51, 20.0], [4.83, 3.25, 20.0], [4.83, 0.0, 20.0], [5.75, 1.61, 20.92], [5.75, 8.15, 20.92], [5.78, 4.88, 20.95], [8.19, 0.0, 21.46], [8.17, 6.49, 21.48], [8.17, 3.27, 21.48], [7.24, 1.63, 22.41], [7.24, 8.14, 22.41], [7.24, 4.88, 22.41], [6.31, 3.27, 23.34], [6.31, 6.49, 23.34], [6.28, 0.0, 23.36], [8.7, 4.88, 23.87], [8.73, 8.15, 23.9], [8.73, 1.61, 23.9], [4.83, 6.51, 24.82], [4.83, 3.25, 24.82], [4.83, 0.0, 24.82], [5.73, 1.63, 25.82], [5.75, 8.15, 25.78], [5.75, 4.87, 25.82], [8.2, 0.06, 26.3], [8.18, 6.49, 26.32], [8.17, 3.28, 26.4], [7.22, 1.65, 27.31], [7.31, 8.16, 27.19], [7.24, 4.89, 27.27], [6.28, 3.21, 28.45], [6.34, 6.51, 28.14], [6.32, 9.72, 28.22], [8.64, 5.0, 28.78], [8.65, 8.19, 28.79], [8.7, 1.6, 28.81], [4.84, 6.42, 29.49], [4.68, 3.06, 29.88], [4.84, 9.64, 29.49], [5.02, 1.2, 30.94], [5.42, 7.98, 30.71], [5.66, 4.94, 30.76], [1.54, 6.81, 54.6], [8.81, 8.98, 54.61], [7.54, 0.03, 53.36], [2.81, 6.0, 53.35], [5.17, 3.02, 52.85], [0.35, 7.9, 53.27], [3.42, 4.13, 52.62], [8.49, 6.43, 52.22], [1.85, 9.36, 52.22], [6.92, 1.9, 52.61], [4.23, 6.91, 52.16], [6.11, 8.89, 52.17], [8.8, 9.19, 51.75], [6.26, 4.35, 51.73], [1.54, 6.6, 51.75], [4.09, 1.68, 51.73], [2.86, 8.04, 50.92], [7.48, 7.75, 50.93], [7.49, 3.01, 50.76], [2.85, 3.02, 50.77], [5.5, 0.5, 50.78], [0.04, 5.65, 50.74], [4.84, 5.54, 50.77], [0.64, 0.38, 50.74], [6.31, 6.46, 49.69], [8.85, 1.65, 49.83], [4.03, 9.33, 49.69], [1.49, 4.39, 49.83], [6.18, 2.05, 49.41], [4.16, 3.98, 49.41], [1.42, 8.79, 49.33], [8.92, 7.0, 49.33], [1.85, 1.73, 49.45], [6.73, 9.12, 49.35], [3.61, 6.68, 49.34], [8.49, 4.3, 49.45], [0.34, 3.02, 48.52], [5.17, 7.9, 48.48], [7.6, 5.78, 48.15], [2.76, 5.17, 48.17], [2.74, 0.25, 48.15], [7.58, 0.86, 48.17], [0.34, 7.9, 47.79], [5.17, 3.02, 47.8], [8.45, 9.16, 46.97], [3.63, 1.75, 46.97], [6.71, 4.29, 46.97], [1.89, 6.63, 46.97], [4.14, 8.83, 46.91], [6.19, 6.97, 46.91], [8.97, 2.09, 46.91], [1.37, 3.94, 46.91], [4.03, 4.42, 46.57], [1.48, 9.3, 46.57], [6.31, 1.61, 46.57], [8.86, 6.49, 46.57], [7.58, 3.02, 45.52], [2.76, 3.02, 45.52], [2.76, 7.9, 45.52], [7.58, 7.9, 45.52], [0.69, 5.45, 45.52], [4.82, 0.58, 45.52], [9.65, 0.58, 45.52], [5.51, 5.45, 45.52], [1.49, 1.61, 44.46], [4.03, 6.49, 44.46], [8.85, 4.42, 44.46], [6.31, 9.3, 44.47], [1.37, 6.96, 44.12], [8.97, 8.83, 44.12], [6.2, 3.94, 44.12], [4.14, 2.09, 44.12], [6.71, 6.63, 44.06], [1.89, 4.29, 44.06], [8.45, 1.75, 44.06], [3.62, 9.16, 44.06], [5.17, 7.9, 43.21], [0.34, 3.01, 43.21], [2.76, 0.9, 42.87], [7.58, 0.25, 42.87], [7.58, 5.13, 42.87], [2.76, 5.79, 42.87], [5.17, 3.02, 42.53], [0.34, 7.9, 42.53], [3.62, 4.28, 41.68], [8.45, 6.63, 41.68], [1.89, 9.17, 41.68], [6.71, 1.75, 41.68], [8.97, 3.95, 41.62], [1.37, 2.08, 41.62], [4.14, 6.97, 41.62], [6.2, 8.82, 41.62], [8.85, 9.3, 41.28], [6.31, 4.42, 41.27], [1.49, 6.49, 41.28], [4.03, 1.61, 41.27], [2.76, 7.9, 40.22], [7.58, 7.9, 40.22], [7.58, 3.02, 40.22], [2.76, 3.02, 40.22], [5.52, 0.57, 40.22], [9.65, 5.46, 40.22], [4.82, 5.46, 40.22], [0.69, 0.57, 40.22], [6.31, 6.49, 39.17], [8.86, 1.61, 39.17], [4.03, 9.3, 39.17], [1.48, 4.42, 39.17], [6.2, 2.08, 38.83], [4.14, 3.95, 38.83], [1.37, 8.83, 38.83], [8.96, 6.97, 38.82], [1.89, 1.75, 38.76], [6.71, 9.17, 38.76], [3.62, 6.63, 38.77], [8.45, 4.28, 38.76], [0.34, 3.02, 37.96], [5.17, 7.9, 37.93], [7.55, 5.74, 37.58], [2.73, 5.16, 37.57], [2.78, 0.28, 37.58], [7.61, 0.88, 37.58], [0.36, 7.88, 37.21], [5.16, 3.02, 37.24], [8.53, 9.17, 36.29], [3.59, 1.79, 36.41], [6.72, 4.24, 36.38], [1.85, 6.63, 36.21], [4.17, 8.86, 36.34], [6.16, 6.91, 36.35], [8.98, 2.1, 36.39], [1.37, 3.94, 36.4], [4.02, 4.49, 36.04], [1.53, 9.28, 35.92], [6.31, 1.55, 36.08], [8.83, 6.5, 35.95], [7.49, 2.87, 34.88], [2.8, 3.14, 34.88], [2.88, 7.95, 34.89], [7.47, 7.88, 35.0], [0.54, 5.28, 34.98], [4.87, 0.6, 34.94], [0.16, 0.74, 35.0], [5.46, 5.44, 34.9], [1.67, 1.63, 33.74], [4.07, 6.64, 33.87], [8.68, 4.36, 33.85], [6.34, 9.23, 33.98], [6.04, 3.85, 33.67], [4.34, 2.24, 33.79], [6.84, 6.59, 33.37], [1.71, 4.36, 33.57], [8.55, 1.54, 33.63], [3.6, 9.3, 33.32], [5.24, 7.98, 32.74], [0.28, 2.92, 32.68], [3.25, 1.39, 32.22], [7.21, 4.82, 32.26], [8.33, 3.43, 31.27], [3.13, 3.2, 31.14]], "relaxed_positions_A": [[3.23, 0.0, 6.83], [3.11, 6.55, 6.86], [3.1, 3.22, 6.86], [2.49, 1.66, 7.91], [2.49, 8.11, 7.91], [2.48, 4.88, 7.9], [1.35, 3.26, 8.77], [1.35, 6.51, 8.76], [1.33, 9.76, 8.69], [3.82, 4.88, 9.41], [3.85, 8.18, 9.46], [3.85, 1.59, 9.45], [9.65, 6.51, 10.35], [9.65, 3.25, 10.35], [0.0, 0.0, 10.35], [0.95, 1.61, 11.24], [0.95, 8.16, 11.24], [0.96, 4.88, 11.28], [3.37, 9.76, 11.82], [3.35, 6.5, 11.83], [3.35, 3.26, 11.83], [2.41, 1.63, 12.76], [2.41, 8.14, 12.76], [2.41, 4.88, 12.76], [1.49, 3.27, 13.68], [1.49, 6.49, 13.68], [1.46, 0.0, 13.71], [3.87, 4.88, 14.22], [3.9, 8.15, 14.24], [3.9, 1.61, 14.24], [0.0, 6.51, 15.17], [0.0, 3.25, 15.17], [0.0, 0.0, 15.17], [0.93, 1.61, 16.1], [0.93, 8.15, 16.1], [0.95, 4.88, 16.13], [3.37, 0.0, 16.63], [3.34, 6.49, 16.66], [3.34, 3.27, 16.66], [2.41, 1.63, 17.58], [2.41, 8.14, 17.58], [2.41, 4.88, 17.58], [1.49, 3.27, 18.51], [1.49, 6.49, 18.51], [1.46, 0.0, 18.54], [3.87, 4.88, 19.04], [3.9, 8.15, 19.07], [3.9, 1.61, 19.07], [0.0, 6.51, 20.0], [0.0, 3.25, 20.0], [0.0, 0.0, 20.0], [0.93, 1.61, 20.92], [0.93, 8.15, 20.92], [0.95, 4.88, 20.95], [3.37, 0.0, 21.46], [3.34, 6.49, 21.48], [3.34, 3.27, 21.48], [2.41, 1.63, 22.41], [2.41, 8.14, 22.41], [2.41, 4.88, 22.41], [1.49, 3.27, 23.34], [1.49, 6.49, 23.34], [1.46, 0.0, 23.36], [3.87, 4.88, 23.87], [3.9, 8.15, 23.9], [3.9, 1.61, 23.9], [0.0, 6.51, 24.82], [0.0, 3.25, 24.82], [0.0, 0.0, 24.82], [0.92, 1.61, 25.76], [0.89, 8.16, 25.76], [0.94, 4.89, 25.78], [3.35, 9.76, 26.25], [3.37, 6.5, 26.33], [3.32, 3.28, 26.28], [2.41, 1.64, 27.22], [2.41, 8.16, 27.18], [2.41, 4.88, 27.22], [1.46, 3.28, 28.15], [1.5, 6.52, 28.11], [1.48, 9.76, 28.21], [3.83, 4.8, 28.77], [3.78, 8.09, 28.76], [3.89, 1.53, 28.64], [0.15, 6.6, 29.64], [9.65, 3.32, 29.64], [0.12, 0.06, 29.72], [0.78, 1.76, 30.84], [0.67, 8.17, 30.78], [0.95, 4.98, 30.64], [8.05, 0.0, 6.83], [7.93, 6.55, 6.86], [7.93, 3.22, 6.86], [7.32, 1.66, 7.91], [7.32, 8.11, 7.91], [7.31, 4.88, 7.9], [6.17, 3.26, 8.77], [6.17, 6.51, 8.76], [6.15, 9.76, 8.69], [8.65, 4.88, 9.41], [8.68, 8.18, 9.46], [8.68, 1.59, 9.45], [4.82, 6.51, 10.35], [4.82, 3.25, 10.35], [4.83, 0.0, 10.35], [5.78, 1.61, 11.24], [5.78, 8.16, 11.24], [5.78, 4.88, 11.28], [8.2, 9.76, 11.82], [8.17, 6.5, 11.83], [8.17, 3.26, 11.83], [7.24, 1.63, 12.76], [7.24, 8.14, 12.76], [7.24, 4.88, 12.76], [6.31, 3.27, 13.68], [6.31, 6.49, 13.68], [6.28, 0.0, 13.71], [8.7, 4.88, 14.22], [8.73, 8.15, 14.24], [8.73, 1.61, 14.24], [4.83, 6.51, 15.17], [4.83, 3.25, 15.17], [4.83, 0.0, 15.17], [5.75, 1.61, 16.1], [5.75, 8.15, 16.1], [5.78, 4.88, 16.13], [8.19, 0.0, 16.63], [8.17, 6.49, 16.66], [8.17, 3.27, 16.66], [7.24, 1.63, 17.58], [7.24, 8.14, 17.58], [7.24, 4.88, 17.58], [6.31, 3.27, 18.51], [6.31, 6.49, 18.51], [6.28, 0.0, 18.54], [8.7, 4.88, 19.04], [8.73, 8.15, 19.07], [8.73, 1.61, 19.07], [4.83, 6.51, 20.0], [4.83, 3.25, 20.0], [4.83, 0.0, 20.0], [5.75, 1.61, 20.92], [5.75, 8.15, 20.92], [5.78, 4.88, 20.95], [8.19, 0.0, 21.46], [8.17, 6.49, 21.48], [8.17, 3.27, 21.48], [7.24, 1.63, 22.41], [7.24, 8.14, 22.41], [7.24, 4.88, 22.41], [6.31, 3.27, 23.34], [6.31, 6.49, 23.34], [6.28, 0.0, 23.36], [8.7, 4.88, 23.87], [8.73, 8.15, 23.9], [8.73, 1.61, 23.9], [4.83, 6.51, 24.82], [4.83, 3.25, 24.82], [4.83, 0.0, 24.82], [5.74, 1.63, 25.81], [5.76, 8.15, 25.78], [5.76, 4.87, 25.81], [8.19, 0.06, 26.29], [8.18, 6.48, 26.3], [8.17, 3.28, 26.39], [7.22, 1.65, 27.31], [7.3, 8.16, 27.19], [7.24, 4.88, 27.27], [6.28, 3.21, 28.44], [6.32, 6.51, 28.14], [6.32, 9.72, 28.22], [8.65, 5.01, 28.78], [8.65, 8.18, 28.78], [8.7, 1.61, 28.8], [4.84, 6.41, 29.49], [4.7, 3.06, 29.88], [4.83, 9.65, 29.5], [5.03, 1.21, 30.94], [5.41, 7.99, 30.7], [5.7, 4.94, 30.74], [1.54, 6.81, 54.6], [8.81, 8.98, 54.61], [7.54, 0.03, 53.36], [2.81, 6.0, 53.35], [5.17, 3.01, 52.85], [0.35, 7.9, 53.27], [3.42, 4.12, 52.62], [8.49, 6.43, 52.22], [1.85, 9.36, 52.22], [6.92, 1.9, 52.61], [4.23, 6.9, 52.16], [6.11, 8.89, 52.17], [8.8, 9.19, 51.75], [6.26, 4.35, 51.73], [1.54, 6.6, 51.75], [4.09, 1.68, 51.73], [2.86, 8.04, 50.92], [7.48, 7.75, 50.93], [7.49, 3.01, 50.76], [2.85, 3.02, 50.77], [5.5, 0.49, 50.78], [0.04, 5.65, 50.74], [4.84, 5.53, 50.77], [0.64, 0.38, 50.74], [6.31, 6.46, 49.69], [8.85, 1.64, 49.83], [4.03, 9.33, 49.69], [1.49, 4.38, 49.83], [6.18, 2.04, 49.41], [4.16, 3.98, 49.41], [1.42, 8.79, 49.33], [8.92, 7.0, 49.33], [1.85, 1.73, 49.45], [6.73, 9.12, 49.35], [3.61, 6.67, 49.34], [8.49, 4.3, 49.45], [0.34, 3.01, 48.52], [5.17, 7.9, 48.48], [7.6, 5.78, 48.15], [2.76, 5.16, 48.17], [2.74, 0.25, 48.15], [7.58, 0.86, 48.17], [0.34, 7.9, 47.79], [5.17, 3.01, 47.8], [8.45, 9.16, 46.97], [3.63, 1.74, 46.97], [6.71, 4.28, 46.97], [1.89, 6.63, 46.97], [4.14, 8.83, 46.91], [6.19, 6.96, 46.91], [8.97, 2.09, 46.91], [1.37, 3.94, 46.91], [4.03, 4.42, 46.57], [1.48, 9.3, 46.57], [6.31, 1.61, 46.57], [8.86, 6.49, 46.57], [7.58, 3.01, 45.52], [2.76, 3.01, 45.52], [2.76, 7.9, 45.52], [7.58, 7.89, 45.52], [0.69, 5.45, 45.52], [4.82, 0.58, 45.52], [9.65, 0.58, 45.52], [5.51, 5.45, 45.52], [1.49, 1.61, 44.46], [4.03, 6.49, 44.46], [8.85, 4.42, 44.46], [6.31, 9.3, 44.47], [1.37, 6.96, 44.12], [8.97, 8.83, 44.12], [6.2, 3.94, 44.12], [4.14, 2.08, 44.12], [6.71, 6.63, 44.06], [1.89, 4.28, 44.06], [8.45, 1.74, 44.06], [3.62, 9.16, 44.06], [5.17, 7.9, 43.21], [0.34, 3.01, 43.21], [2.76, 0.9, 42.87], [7.58, 0.24, 42.87], [7.58, 5.13, 42.87], [2.76, 5.78, 42.87], [5.17, 3.01, 42.53], [0.34, 7.9, 42.53], [3.62, 4.28, 41.68], [8.45, 6.63, 41.68], [1.89, 9.17, 41.68], [6.71, 1.75, 41.68], [8.97, 3.95, 41.62], [1.37, 2.08, 41.62], [4.14, 6.97, 41.62], [6.2, 8.82, 41.62], [8.85, 9.3, 41.28], [6.31, 4.42, 41.27], [1.49, 6.49, 41.28], [4.03, 1.61, 41.27], [2.76, 7.9, 40.22], [7.58, 7.9, 40.22], [7.58, 3.01, 40.22], [2.76, 3.01, 40.22], [5.52, 0.57, 40.22], [9.65, 5.46, 40.22], [4.82, 5.46, 40.22], [0.69, 0.57, 40.22], [6.31, 6.49, 39.17], [8.86, 1.61, 39.17], [4.03, 9.3, 39.17], [1.48, 4.42, 39.17], [6.2, 2.08, 38.83], [4.14, 3.95, 38.83], [1.37, 8.82, 38.83], [8.96, 6.97, 38.82], [1.89, 1.75, 38.76], [6.71, 9.16, 38.76], [3.62, 6.63, 38.77], [8.45, 4.28, 38.76], [0.34, 3.01, 37.95], [5.17, 7.89, 37.93], [7.56, 5.74, 37.57], [2.74, 5.15, 37.57], [2.78, 0.28, 37.58], [7.61, 0.88, 37.58], [0.36, 7.88, 37.2], [5.16, 3.02, 37.24], [8.53, 9.16, 36.29], [3.58, 1.79, 36.42], [6.73, 4.24, 36.38], [1.86, 6.63, 36.21], [4.16, 8.86, 36.35], [6.17, 6.92, 36.35], [8.98, 2.09, 36.39], [1.37, 3.94, 36.39], [4.02, 4.49, 36.05], [1.53, 9.27, 35.92], [6.3, 1.55, 36.08], [8.84, 6.5, 35.94], [7.48, 2.86, 34.87], [2.8, 3.14, 34.88], [2.9, 7.95, 34.91], [7.48, 7.87, 34.99], [0.56, 5.28, 34.97], [4.86, 0.6, 34.94], [0.15, 0.73, 34.99], [5.47, 5.43, 34.9], [1.66, 1.62, 33.74], [4.09, 6.64, 33.89], [8.69, 4.36, 33.86], [6.33, 9.22, 33.99], [6.05, 3.87, 33.66], [4.34, 2.23, 33.79], [6.86, 6.62, 33.33], [1.72, 4.36, 33.56], [8.54, 1.53, 33.62], [3.58, 9.28, 33.31], [5.24, 7.98, 32.74], [0.28, 2.92, 32.69], [3.26, 1.39, 32.23], [7.23, 4.83, 32.28], [8.34, 3.44, 31.26], [3.13, 3.2, 31.13]], "largest_force_eV_per_A": 0.036}, "notes_on_the_results": {"warnings": ["The slab of In₂O₃ carries a field, by which its levels are put 0.22 eV higher at the interface than in its middle. The values are less sure for that.", "In₂O₃'s bare levels, and so the dipole, are those of its partly filled plane, and may be far from a real surface's. So may the line-up, where the crystals hardly bond.", "The joined cell has next to no gap in r²SCAN, so the offsets depend on how the states there are filled.", "The joined cell has rearranged, moving an atom of O in In₂O₃ by 2.1 Å, and another search could end elsewhere.", "The crystals have begun to react or mix, and the values include that. These atoms have lost at least half of their shortest bonds to their own crystal, and are bonded to the other: 1 O of In₂O₃ (from In to Bi)."]}, "run_times": ["structure search with the learned potential PET-MAD and D3 (340 atoms): 1,740 s on 16 vCPUs (AMD EPYC).", "r²SCAN+rVV10 potentials and edges of a bulk crystal in our DFT code, 2 runs (18 to 40 atoms): 6 to 42 s each on 16 vCPUs (AMD EPYC, Intel Xeon).", "HSE06 band edges of a bulk crystal in our DFT code (18 atoms): 12 s on 16 vCPUs (AMD EPYC).", "HSE06 band edges of a bulk crystal in our DFT code (40 atoms): 15 s on 60 vCPUs (AMD EPYC).", "r²SCAN+rVV10 relaxation of a slab in our DFT code, 5 runs (160 to 340 atoms): 158 to 1,134 s each on 16 vCPUs (Intel Xeon).", "r²SCAN+rVV10 single point of a slab in our DFT code, 5 runs (160 to 340 atoms): 81 to 549 s each on 16 vCPUs (Intel Xeon)."]}